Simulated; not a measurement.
{"formula": "La2GeO4(CO3)", "space_group": "P-1", "property": "Raman spectrum", "method": {"name": "harmonic modes at Γ, from force constants, Born charges and Raman tensors by perturbation theory in r²SCAN, with Placzek's formula for a powder's areas at 532 nm and 300 K, off resonance", "program": "The DFT code, with our own scripts for the modes, their symmetries and their areas", "known_error": "In our tests on 40 insulators, half of 110 measured Raman lines were met within 1.4%, and nine in ten within 7%; the line of largest area was the one that is measured strongest in 8 of 10 crystals (whose spectra we took from memory), and no efficiency was set against a measured one."}, "notes": ["Strongest means of largest area. Widths aren't calculated, and a narrow line may stand taller.", "Only a few kinds of bond are examined in naming a mode's motion, so it may also stretch others.", "The remaining notes are on the crystal's structure and ground state.", "The gap in r²SCAN is typically 20 to 30% too narrow, by our tests."], "caution": "Some of these results are doubtful; see the notes after them.", "values": {"lines_allowed_by_symmetry": 33, "strongest_line_cm-1": 304, "strongest_line_percent_of_area": 8, "strongest_line_efficiency_1e-9_per_cm_per_sr": 40, "total_efficiency_1e-9_per_cm_per_sr": 480, "lines": [{"frequency_cm-1": 65, "symmetry": "Ag", "area_percent_of_strongest": 74, "kinetic_energy_and_motion": "La 80%"}, {"frequency_cm-1": 86, "symmetry": "Ag", "area_percent_of_strongest": 20, "kinetic_energy_and_motion": "La 83%"}, {"frequency_cm-1": 96, "symmetry": "Ag", "area_percent_of_strongest": 4, "kinetic_energy_and_motion": "La 76%, O 20%"}, {"frequency_cm-1": 113, "symmetry": "Ag", "area_percent_of_strongest": 26, "kinetic_energy_and_motion": "O 39%, La 36%, Ge 22%"}, {"frequency_cm-1": 117, "symmetry": "Ag", "area_percent_of_strongest": 22, "kinetic_energy_and_motion": "La 44%, O 38%, Ge 16%"}, {"frequency_cm-1": 126, "symmetry": "Ag", "area_percent_of_strongest": 25, "kinetic_energy_and_motion": "La 48%, Ge 31%, O 21%"}, {"frequency_cm-1": 145, "symmetry": "Ag", "area_percent_of_strongest": 15, "kinetic_energy_and_motion": "La 58%, O 29%"}, {"frequency_cm-1": 163, "symmetry": "Ag", "area_percent_of_strongest": 18, "kinetic_energy_and_motion": "O 70%, La 19%"}, {"frequency_cm-1": 173, "symmetry": "Ag", "area_percent_of_strongest": 13, "kinetic_energy_and_motion": "O 55%, Ge 32%"}, {"frequency_cm-1": 178, "symmetry": "Ag", "area_percent_of_strongest": 35, "kinetic_energy_and_motion": "O 46%, La 42%"}, {"frequency_cm-1": 198, "symmetry": "Ag", "area_percent_of_strongest": 22, "kinetic_energy_and_motion": "O 60%, La 28%; stretches La–O"}, {"frequency_cm-1": 215, "symmetry": "Ag", "area_percent_of_strongest": 9, "kinetic_energy_and_motion": "O 41%, La 31%, Ge 27%; stretches La–O"}, {"frequency_cm-1": 221, "symmetry": "Ag", "area_percent_of_strongest": 58, "kinetic_energy_and_motion": "O 81%"}, {"frequency_cm-1": 234, "symmetry": "Ag", "area_percent_of_strongest": 59, "kinetic_energy_and_motion": "O 69%; stretches La–O"}, {"frequency_cm-1": 246, "symmetry": "Ag", "area_percent_of_strongest": 21, "kinetic_energy_and_motion": "O 86%; stretches La–O"}, {"frequency_cm-1": 250, "symmetry": "Ag", "area_percent_of_strongest": 64, "kinetic_energy_and_motion": "O 93%; turns GeO₄ groups"}, {"frequency_cm-1": 288, "symmetry": "Ag", "area_percent_of_strongest": 81, "kinetic_energy_and_motion": "O 86%; stretches La–O"}, {"frequency_cm-1": 304, "symmetry": "Ag", "area_percent_of_strongest": 100, "kinetic_energy_and_motion": "O 94%; stretches La–O"}, {"frequency_cm-1": 318, "symmetry": "Ag", "area_percent_of_strongest": 70, "kinetic_energy_and_motion": "O 98%; bends GeO₄ groups"}, {"frequency_cm-1": 337, "symmetry": "Ag", "area_percent_of_strongest": 78, "kinetic_energy_and_motion": "O 92%; bends GeO₄ groups"}, {"frequency_cm-1": 391, "symmetry": "Ag", "area_percent_of_strongest": 11, "kinetic_energy_and_motion": "O 78%, Ge 20%; bends GeO₄ groups"}, {"frequency_cm-1": 414, "symmetry": "Ag", "area_percent_of_strongest": 38, "kinetic_energy_and_motion": "O 91%; bends GeO₄ groups"}, {"frequency_cm-1": 427, "symmetry": "Ag", "area_percent_of_strongest": 15, "kinetic_energy_and_motion": "O 80%, Ge 18%; bends GeO₄ groups"}, {"frequency_cm-1": 668, "symmetry": "Ag", "area_percent_of_strongest": 6, "kinetic_energy_and_motion": "O 86%; stretches Ge–O antisymmetrically"}, {"frequency_cm-1": 682, "symmetry": "Ag", "area_percent_of_strongest": 6, "kinetic_energy_and_motion": "O 90%; bends CO₃ groups"}, {"frequency_cm-1": 703, "symmetry": "Ag", "area_percent_of_strongest": 22, "kinetic_energy_and_motion": "O 88%; stretches La–O"}, {"frequency_cm-1": 719, "symmetry": "Ag", "area_percent_of_strongest": 29, "kinetic_energy_and_motion": "O 88%; stretches Ge–O antisymmetrically"}, {"frequency_cm-1": 762, "symmetry": "Ag", "area_percent_of_strongest": 68, "kinetic_energy_and_motion": "O 90%; stretches Ge–O"}, {"frequency_cm-1": 799, "symmetry": "Ag", "area_percent_of_strongest": 97, "kinetic_energy_and_motion": "O 90%; stretches Ge–O"}, {"frequency_cm-1": 844, "symmetry": "Ag", "area_percent_of_strongest": 7, "kinetic_energy_and_motion": "C 75%, O 24%; bends CO₃ groups"}, {"frequency_cm-1": 1096, "symmetry": "Ag", "area_percent_of_strongest": 37, "kinetic_energy_and_motion": "O 99%; stretches C–O symmetrically"}, {"frequency_cm-1": 1376, "symmetry": "Ag", "area_percent_of_strongest": 21, "kinetic_energy_and_motion": "C 74%, O 26%; stretches C–O antisymmetrically"}, {"frequency_cm-1": 1462, "symmetry": "Ag", "area_percent_of_strongest": 15, "kinetic_energy_and_motion": "C 74%, O 26%; stretches C–O antisymmetrically"}], "optical_modes_by_where_symmetry_allows_them": {"Raman": "33Ag", "infrared": "30Au"}, "mean_electronic_permittivity": 3.57}, "structure": {"cell": {"a": 6.822, "b": 6.882, "c": 7.107, "alpha": 94.92, "beta": 117.62, "gamma": 90.9}, "sites": [["La", "2i", 0.2105, 0.3665, 0.2922], ["La", "2i", 0.2482, 0.1002, 0.7917], ["Ge", "2i", 0.255, 0.8537, 0.273], ["C", "2i", 0.3225, 0.5961, 0.7697], ["O", "2i", 0.0046, 0.719, 0.0929], ["O", "2i", 0.1589, 0.0323, 0.4018], ["O", "2i", 0.1871, 0.7268, 0.7593], ["O", "2i", 0.2394, 0.4258, 0.665], ["O", "2i", 0.3815, 0.9802, 0.1516], ["O", "2i", 0.4113, 0.6836, 0.4388], ["O", "2i", 0.468, 0.3691, 0.1211]], "relaxed_in": "r²SCAN", "starting_structure": "a guess, made by putting other elements into another crystal's structure, and relaxing or resizing it with learned potentials"}, "ground_state": {"method": "r²SCAN", "program": "dft", "energy_above_hull_meV_per_atom": 0, "magnetic_order": "none"}, "notes_on_the_results": {"notes": ["The line at 799 cm⁻¹ is 97% as strong as the strongest, so a small error could make them change places.", "In the vibration at 304 cm⁻¹, with the largest move of an atom taken as 0.1 Å, the first-order changes of length include −0.04 to +0.07 Å for La–O (2.43 to 2.66 Å long, and changing most at 2.56).", "For the three strongest lines, the sites with at least 15% of the kinetic energy are: O7 (42%), O6 (19%) and O5 (15%) in the Ag line at 304 cm⁻¹; O6 (74%) in the Ag line at 799 cm⁻¹; O4 (73%) in the Ag line at 288 cm⁻¹. An element's sites are numbered in the structure's order.", "A separate calculation of its harmonic spectrum, by frozen waves, found no imaginary mode at its own wavevectors."]}, "run_times": {"this_property": ["r²SCAN DFPT Γ-point phonons, permittivity and Born charges with their ground state (22 atoms, 36 k-points, further k-points of its own for the field's response): 66 s on 16 vCPUs (AMD EPYC).", "r²SCAN DFPT Raman tensors and χ⁽²⁾ with their ground state (22 atoms, 3×3×3 k-mesh, further k-points of its own for the field's response): 97 s on 16 vCPUs (Intel Xeon).", "Together these used 43 vCPU-minutes."]}}